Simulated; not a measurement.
{"formula": "Ba4ScRe2O12", "space_group": "R-3m", "property": "magnetic ground state among collinear orders", "method": {"name": "r²SCAN", "program": "dft", "known_error": "On oxides and halides that come out as metals without a U in our tests, it told rightly whether a magnet has a net moment or is an antiferromagnet in 25 of 44, and gave moments to 32 of 38 that have no magnetic order. Its competing phases and elements may have used any of our builds. Put on one zero, their energies agreed within 0.13 meV per atom in nine of ten, but about one magnetic run in fifty ended in another state."}, "notes": ["The moments are spins alone, and a site's is that within a sphere whose radius is about 0.4 of its atom's shortest bond.", "The values with spin–orbit coupling rest on a further run, with no atom moved and the spins started along c. All the others leave it out.", "The polarisation is averaged over about 0.1 eV.", "Without a U, r²SCAN can turn an insulating oxide or halide with moments into a metal.", "r²SCAN can give a metal moments that are too large, or that the real one lacks, and can choose the wrong order."], "caution": "Some of these results are doubtful; see the notes after them.", "structure": {"cell": {"a": 5.749, "c": 27.866}, "sites": [["Ba", "6c", 0, 0, 0.1326], ["Ba", "6c", 0, 0, 0.2904], ["Sc", "3a", 0, 0, 0], ["Re", "6c", 0, 0, 0.4198], ["O", "18h", 0.1567, 0.8433, 0.454], ["O", "18h", 0.1587, 0.8413, 0.6234]], "relaxed_in": "r²SCAN", "starting_structure": "a guess, made by putting other elements into another crystal's structure, and relaxing or resizing it with learned potentials"}, "values": {"magnetic_order": "ferromagnetic", "kind_of_order_is_decided_in_this_method": true, "net_moment_μB_per_formula_unit": 1.0, "magnetisation_T": 0.044, "site_moments_μB": {"Re": 0.2}, "spin_polarisation_at_fermi_level_percent": 94, "whole_band_gap_of_the_insulating_spin_eV": 2.68, "with_spin_orbit": {"sizes_of_spin_moments_μB": {"Re": 0.19}, "net_spin_moment_μB_per_formula_unit": 0.93}, "without_it_on_the_same_k_points": {"sizes_of_spin_moments_μB": {"Re": 0.2}, "net_spin_moment_μB_per_formula_unit": 1.0}, "list_of_orders": [{"order": "parallel spins", "energy_meV_per_magnetic_atom": 0}, {"order": "spins opposed in all of the Re–Re pairs at 4.47 Å and none at 5.85 Å", "energy_meV_per_magnetic_atom": 12.6}, {"order": "spins opposed in none of the Re–Re pairs at 4.47 Å and all at 5.85 Å", "energy_meV_per_magnetic_atom": 12.8}, {"order": "no moments", "energy_meV_per_magnetic_atom": 23}]}, "ground_state": {"method": "r²SCAN", "program": "dft", "energy_above_hull_meV_per_atom": 0}, "notes_on_the_results": {"notes": ["By their coarse meshes of k-points, the list's energies can be several meV off.", "This is the lowest state found from 14 collinear starts. The list's distances and energies, per Re, are from rougher runs with fewer k-points, on the structure relaxed from parallel spins. With the two compared states relaxed and with the full k-points, the best other state lies 12.3 meV per Re higher.", "The Re ions lie on a symmetry axis and, by a rough count from the net moment, may have their d level partly filled. Uniform strains that split it led to no clearly lower state, but no run started from a Jahn–Teller distortion that alternates from ion to ion. So r²SCAN could have missed a gap that needs such a distortion, or an order of the orbitals or charges.", "The ground state's Fermi level lies about 0.2 eV above a gap of about 2.3 eV, with 1 electron between them for every 19 atoms. It is a half-metal, with its gap in the minority spin. The polarisation's average reaches an edge of that gap, so the polarisation isn't a half-metal's 100% in the other spin, and the crystal may only be near one.", "Spin–orbit coupling takes the ground state's density of states at the Fermi level from 0.25 to 0.31 per eV per atom."]}}